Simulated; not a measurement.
{"formula": "Nb3Mn8In", "space_group": "Cm", "property": "altermagnetism and spin splitting", "method": {"name": "r²SCAN", "program": "dft", "known_error": "Its classing of a given order agreed with a second analysis for all 137 antiferromagnets in our tests, so it is as sure as the calculated order and structure."}, "notes": ["The remaining notes are on the crystal's structure and ground state.", "A non-collinear magnetic order, of which none was calculated, may be lower.", "r²SCAN can give a metal moments that are too large, or that the real one lacks, and can choose the wrong order.", "r²SCAN's large moments on Mn made several metals' volumes over 5% too large in our tests."], "structure": {"cell": {"a": 8.684, "b": 5.135, "c": 8.075, "beta": 90.47}, "sites": [["Nb", "2a", 0, 0, 0], ["Nb", "2a", 0.0036, 0, 0.6548], ["Nb", "2a", 0.3158, 0, 0.1417], ["Mn", "2a", 0.4902, 0, 0.8276], ["Mn", "2a", 0.6587, 0, 0.073], ["Mn", "2a", 0.6679, 0, 0.576], ["Mn", "2a", 0.8394, 0, 0.3153], ["Mn", "4b", 0.0768, 0.247, 0.3229], ["Mn", "4b", 0.2499, 0.2477, 0.8303], ["In", "2a", 0.3287, 0, 0.513]], "relaxed_in": "r²SCAN", "starting_structure": "a guess, made by putting other elements into another crystal's structure, and relaxing or resizing it with learned potentials"}, "values": {"is_altermagnet": false, "largest_spin_moment_within_a_sphere_μB": 3.18}, "ground_state": {"method": "r²SCAN", "program": "dft", "energy_above_hull_meV_per_atom": 14, "magnetic_order": "antiferromagnetic"}, "notes_on_the_results": {"notes": ["In the calculated order, spins are opposed in all of the Mn4–Mn5 pairs at 2.42 Å and in all of the Mn1–Mn6 pairs at 2.44 Å. An element's sites are numbered as they come in the structure. The real crystal's pattern can be another.", "It isn't an altermagnet, since a translation takes one spin's atoms to the other's, which makes the two spins' bands the same at every k-point. None of the orders that were searched is one.", "The remaining notes are on the crystal's structure and ground state.", "The crystal's relaxation began in space group P3m1 with 12 atoms in the primitive cell, and didn't keep that symmetry."]}}